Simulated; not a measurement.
{"series": "Local modes of O_P–O_P in zinc-blende InP, by charge", "what_changes": "the charge", "about": "These values are gathered from the members' own records, and the series may have further members that aren't given here. A pair of members is compared in the methods that have both. The methods disagree on it if two put it in opposite orders, each by more than any stated margin, and it's otherwise too close to tell if one is within that margin. Signs are counted likewise. A percentage is null where the mean size is within the margin. Agreement between methods doesn't show that they're right.", "quantities": [{"quantity": "the harmonic wavenumber of the highest local vibrational mode of the defect's light atoms and their neighbours, in cm⁻¹", "methods_and_checks": ["Plane-wave PAW DFT in VASP, by finite displacements, in cells of 64 to 224 sites. Each method relaxes the defect itself, on one fixed lattice. A mode counts as local only outside the host's phonon bands, so a defect with none may still vibrate faster than one whose mode lies in a gap between them. Another method's value is for the mode that is highest in r²SCAN, though it may not be that method's own highest. It's r²SCAN's value times their ratio, which may be from a smaller cell or fewer k-points. A small v is a vacancy. For modes of heavier atoms, r²SCAN passed a check against 45 measured lines in semiconductors, with none in an oxide. It found no mode for one. Its harmonic values of the rest were 2.0% off on average and 9% at worst, and its changes between defects in one host were 8% off, with the right sign in 269 of the 270 that were over 3%. HSE06 was about 2% off, and PBEsol and RPBE 3 to 4% too low."], "members": [{"member": "0", "note": "In r²SCAN it lies 17% above the host's phonon bands. The light atom with the largest share is O (51%), which is nearest to In at 2.20 Å and In at 2.23 Å.", "r²SCAN": 400.0, "HSE06": 405.0, "PBEsol": 378.0, "RPBE": 386.0}, {"member": "+2", "note": "In r²SCAN it lies 22% above the host's phonon bands. The light atom with the largest share is O (47%), which is nearest to In at 2.19 Å and In at 2.22 Å. Its form may be metastable in r²SCAN.", "r²SCAN": 418.0, "HSE06": 429.0, "PBEsol": 401.0}], "agreement": {"margin": 10.0, "all methods": {"on_each_member's_sign": {"agree": 2, "disagree": 0}, "on_each_pair's_order": {"agree": 1, "disagree": 0}}, "HSE06 against r²SCAN": {"on_each_member's_sign": {"agree": 2, "disagree": 0}, "on_each_pair's_order": {"agree": 1, "disagree": 0}, "mean_difference": 8.0, "mean_absolute_difference_as_percent_of_the_mean_size": 2.0, "mean_absolute_difference_in_changes_between_members_as_percent_of_their_mean_size": 33.3}, "PBEsol against r²SCAN": {"on_each_member's_sign": {"agree": 2, "disagree": 0}, "on_each_pair's_order": {"agree": 1, "disagree": 0}, "mean_difference": -19.5, "mean_absolute_difference_as_percent_of_the_mean_size": 4.8, "mean_absolute_difference_in_changes_between_members_as_percent_of_their_mean_size": 27.8}}}]}